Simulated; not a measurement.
{"material": "amorphous Al₄₈Si₄₂Mg₁₀ oxide", "family": "silicate, aluminate and oxynitride glasses", "design": {"Al": 48, "Mg": 10, "Sr": 0, "La": 0, "Y": 0, "Sc": 0, "Ta": 0, "Ti": 0, "nitrogen": 0}, "nominal_atomic_percent": {"Al": 18.05, "Si": 15.79, "Mg": 3.76, "O": 62.41}, "method": "One small cell of this glass, which a learned potential quenched from the melt. r²SCAN in the DFT code relaxed the atoms without spin, in a cell whose volume the potential had set, and HSE06 was run on the result. A gap lies between a cell's highest filled and lowest empty levels at Γ, so tail and defect states count. The formation energy is from the elements' crystals and O₂ and N₂ molecules, with no correction. The quench is many orders of magnitude faster than any real melt's, and the glass has no hydrogen or pores, so a deposited film may be denser or lighter. This composition may crystallise or unmix when it is really melted.", "check_against_measurements": "None of these values has been checked against measurements.", "atoms_in_the_cell": {"Al": 14, "Mg": 3, "O": 50, "Si": 13}, "shows_crystalline_order": false, "formation_energy_ev_per_atom": -2.992, "r2scan_gap_ev": 4.308, "hse06_gap_ev": 5.415, "relaxation": {"converged": true, "steps": 7, "energy_change_ev": -0.092, "largest_force_left_ev_per_angstrom": 0.029}, "structure_from_the_learned_potential": {"cubic_cell_side_angstrom": 10.154, "positions_angstrom": {"Al": [[4.344, 9.754, 3.319], [1.04, 6.175, 6.146], [7.965, 9.476, 8.161], [3.313, 0.86, 8.422], [3.415, 1.47, 1.455], [4.292, 6.025, 7.243], [0.535, 4.485, 0.367], [7.87, 5.095, 2.334], [4.502, 3.526, 9.402], [9.094, 7.66, 5.599], [3.912, 9.068, 0.118], [2.405, 0.658, 5.627], [4.339, 6.43, 0.163], [0.356, 9.807, 7.373]], "Mg": [[5.207, 3.155, 2.699], [9.131, 6.72, 8.633], [4.777, 2.377, 6.163]], "O": [[8.113, 10.033, 4.389], [7.953, 8.281, 9.526], [8.19, 2.244, 10.04], [1.94, 1.372, 2.325], [2.368, 6.904, 3.276], [8.014, 7.549, 4.257], [1.615, 4.895, 1.649], [9.055, 4.427, 1.108], [9.013, 8.876, 6.87], [5.985, 2.934, 4.628], [4.238, 0.333, 6.23], [2.963, 7.53, 9.821], [3.971, 4.604, 6.174], [3.352, 4.351, 3.609], [7.319, 8.999, 1.973], [2.289, 6.451, 7.416], [5.71, 8.988, 4.045], [7.934, 4.617, 3.995], [4.151, 5.766, 1.707], [4.338, 9.539, 8.568], [0.518, 2.915, 9.64], [0.002, 0.523, 0.671], [7.508, 6.532, 1.421], [0.758, 7.7, 5.061], [2.865, 2.376, 5.339], [4.094, 5.249, 9.032], [6.284, 3.645, 9.122], [9.334, 0.615, 8.431], [9.737, 1.298, 3.106], [0.795, 8.357, 8.435], [7.374, 3.833, 6.634], [6.071, 5.898, 7.558], [8.609, 2.3, 5.192], [6.507, 9.624, 7.29], [0.693, 5.995, 9.492], [3.06, 0.557, 10.135], [1.942, 0.465, 7.39], [1.429, 4.715, 5.361], [0.418, 0.459, 5.515], [4.083, 2.396, 8.125], [6.738, 3.938, 1.509], [8.175, 4.941, 9.019], [9.535, 6.324, 6.696], [2.744, 9.429, 4.377], [4.128, 2.97, 0.846], [5.497, 7.804, 0.203], [4.479, 7.735, 6.717], [3.799, 9.096, 1.83], [4.567, 1.269, 2.812], [0.765, 9.082, 2.691]], "Si": [[9.67, 1.634, 9.741], [6.947, 4.644, 7.931], [7.252, 8.861, 3.641], [0.624, 0.509, 2.165], [1.719, 7.106, 8.828], [7.71, 3.776, 0.158], [1.682, 8.282, 3.778], [9.27, 0.976, 4.599], [7.472, 3.457, 5.03], [2.843, 4.009, 5.145], [7.074, 7.916, 0.763], [2.803, 5.491, 2.525], [4.964, 9.217, 7.06]]}}, "structure_relaxed_by_dft": {"cubic_cell_side_angstrom": 10.154, "positions_angstrom": {"Al": [[4.331, 9.73, 3.279], [1.043, 6.162, 6.141], [7.973, 9.477, 8.171], [3.301, 0.88, 8.436], [3.357, 1.531, 1.456], [4.345, 6.033, 7.226], [0.55, 4.48, 0.382], [7.883, 5.08, 2.331], [4.496, 3.538, 9.405], [9.09, 7.651, 5.601], [3.85, 9.086, 0.13], [2.431, 0.668, 5.622], [4.345, 6.449, 0.157], [0.357, 9.82, 7.354]], "Mg": [[5.229, 3.115, 2.681], [9.141, 6.705, 8.65], [4.82, 2.368, 6.164]], "O": [[8.058, 10.072, 4.441], [7.967, 8.283, 9.542], [8.189, 2.232, 10.057], [1.897, 1.379, 2.332], [2.351, 6.889, 3.285], [8.0, 7.58, 4.267], [1.65, 4.882, 1.646], [9.063, 4.408, 1.102], [9.007, 8.873, 6.875], [6.008, 2.883, 4.583], [4.248, 0.343, 6.239], [2.957, 7.524, 9.804], [4.018, 4.597, 6.166], [3.39, 4.347, 3.598], [7.291, 8.998, 1.994], [2.296, 6.445, 7.4], [5.688, 9.005, 4.066], [7.925, 4.625, 4.003], [4.174, 5.8, 1.708], [4.296, 9.539, 8.574], [0.537, 2.891, 9.681], [10.146, 0.498, 0.666], [7.535, 6.52, 1.406], [0.746, 7.689, 5.057], [2.904, 2.388, 5.33], [4.122, 5.265, 9.021], [6.285, 3.663, 9.147], [9.336, 0.625, 8.433], [9.677, 1.279, 3.083], [0.799, 8.355, 8.413], [7.252, 3.774, 6.63], [6.131, 5.925, 7.569], [8.648, 2.346, 5.198], [6.495, 9.657, 7.345], [0.703, 5.977, 9.472], [3.038, 0.58, 0.0], [1.942, 0.484, 7.378], [1.464, 4.727, 5.329], [0.399, 0.46, 5.512], [4.103, 2.397, 8.129], [6.748, 3.933, 1.509], [8.203, 4.903, 8.993], [9.533, 6.312, 6.693], [2.741, 9.434, 4.372], [4.094, 3.007, 0.846], [5.516, 7.806, 0.196], [4.515, 7.743, 6.71], [3.769, 9.005, 1.835], [4.534, 1.245, 2.756], [0.749, 9.081, 2.708]], "Si": [[9.669, 1.628, 9.76], [6.95, 4.635, 7.936], [7.232, 8.89, 3.668], [0.596, 0.499, 2.171], [1.719, 7.1, 8.806], [7.706, 3.772, 0.152], [1.68, 8.279, 3.775], [9.252, 0.99, 4.599], [7.462, 3.449, 5.019], [2.88, 4.017, 5.137], [7.081, 7.916, 0.781], [2.831, 5.495, 2.528], [4.959, 9.233, 7.079]]}}, "run_times": ["a learned potential's quench at 7 K/ps in LAMMPS, 4 melts to a run, 4 runs (399 atoms): 2,573 to 4,144 s each on 4 vCPUs (AMD EPYC).", "a learned potential's quench of 6 small cells in LAMMPS (80 atoms): 173 s on 4 vCPUs (AMD EPYC).", "r²SCAN relaxation, 6 runs (77 to 80 atoms): 23 to 47 s each on 16 vCPUs (Intel Xeon).", "r²SCAN single point, 6 runs (77 to 80 atoms): 8 to 18 s each on 16 vCPUs (Intel Xeon).", "HSE06 single point, 6 runs (77 to 80 atoms): 19 to 35 s each on 16 vCPUs (Intel Xeon)."]}